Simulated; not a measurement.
{"material": "amorphous Si₄₂Al₃₀Mg₁₅Y₁₃ oxynitride with 21% N", "family": "silicate, aluminate and oxynitride glasses", "design": {"Al": 30, "Mg": 15, "Sr": 0, "La": 0, "Y": 13, "Sc": 0, "Ta": 0, "Ti": 0, "nitrogen": 21}, "nominal_atomic_percent": {"Si": 16.94, "Al": 12.1, "Mg": 6.05, "Y": 5.24, "O": 47.14, "N": 12.53}, "method": "One small cell of this glass, which a learned potential quenched from the melt. r²SCAN in the DFT code relaxed the atoms without spin, in a cell whose volume the potential had set, and HSE06 was run on the result. A gap lies between a cell's highest filled and lowest empty levels at Γ, so tail and defect states count. The formation energy is from the elements' crystals and O₂ and N₂ molecules, with no correction. The quench is many orders of magnitude faster than any real melt's, and the glass has no hydrogen or pores, so a deposited film may be denser or lighter. This composition may crystallise, unmix or lose nitrogen when it is really melted.", "check_against_measurements": "None of these values has been checked against measurements.", "atoms_in_the_cell": {"Al": 10, "Mg": 5, "N": 10, "O": 37, "Si": 13, "Y": 4}, "shows_crystalline_order": false, "formation_energy_ev_per_atom": -2.664, "r2scan_gap_ev": 3.335, "hse06_gap_ev": 4.219, "relaxation": {"converged": true, "steps": 7, "energy_change_ev": -0.075, "largest_force_left_ev_per_angstrom": 0.042}, "structure_from_the_learned_potential": {"cubic_cell_side_angstrom": 9.916, "positions_angstrom": {"Al": [[2.275, 5.612, 9.74], [8.912, 3.928, 3.369], [0.317, 6.154, 5.315], [9.235, 8.474, 6.492], [7.766, 7.535, 1.732], [0.528, 5.922, 2.27], [6.467, 9.252, 3.589], [7.269, 0.53, 6.758], [9.331, 2.012, 8.716], [7.332, 7.861, 8.887]], "Mg": [[4.692, 9.183, 6.527], [2.478, 3.132, 4.271], [2.29, 7.621, 7.51], [2.415, 1.587, 7.293], [8.071, 3.776, 6.212]], "N": [[8.639, 1.823, 7.009], [6.407, 0.235, 9.871], [4.236, 1.828, 4.802], [7.879, 6.153, 8.49], [2.627, 9.433, 3.948], [0.134, 9.848, 5.532], [5.571, 1.042, 7.298], [5.578, 3.019, 9.32], [9.095, 1.206, 0.572], [7.499, 3.332, 2.151]], "O": [[0.989, 7.562, 2.684], [7.691, 9.404, 2.326], [3.04, 7.117, 9.276], [6.292, 6.41, 5.958], [8.728, 7.208, 5.262], [9.69, 5.128, 6.684], [7.938, 8.999, 7.521], [3.934, 7.223, 6.482], [1.393, 2.289, 5.728], [6.795, 7.428, 3.49], [8.486, 8.494, 0.262], [3.038, 4.116, 9.327], [0.256, 7.49, 7.65], [9.013, 2.662, 4.63], [5.116, 5.295, 8.104], [6.621, 9.672, 5.255], [4.99, 5.037, 1.808], [6.202, 3.302, 5.737], [4.999, 9.889, 2.865], [6.372, 7.233, 0.648], [1.443, 7.517, 5.459], [2.632, 9.545, 6.682], [3.888, 3.085, 7.118], [2.537, 9.266, 1.293], [3.554, 4.741, 3.849], [0.158, 3.383, 1.993], [8.738, 6.082, 1.847], [1.137, 1.807, 8.672], [0.636, 5.544, 9.262], [8.633, 3.462, 9.536], [3.666, 7.27, 2.54], [5.631, 7.946, 8.116], [2.99, 1.924, 2.616], [0.386, 5.12, 3.897], [3.858, 0.811, 9.352], [7.638, 4.981, 4.336], [2.19, 5.404, 1.623]], "Si": [[8.76, 2.799, 1.153], [7.878, 0.054, 0.743], [1.699, 9.161, 5.337], [4.394, 3.865, 8.522], [3.63, 5.605, 2.482], [5.24, 6.633, 7.182], [5.052, 2.272, 6.201], [7.321, 6.523, 4.745], [2.371, 8.354, 2.62], [5.42, 1.352, 9.059], [3.754, 0.794, 3.559], [9.795, 1.654, 5.688], [9.489, 6.009, 8.138]], "Y": [[2.012, 1.404, 0.684], [6.852, 4.881, 0.213], [5.73, 3.643, 3.487], [4.523, 8.535, 0.339]]}}, "structure_relaxed_by_dft": {"cubic_cell_side_angstrom": 9.916, "positions_angstrom": {"Al": [[2.28, 5.601, 9.739], [8.901, 3.923, 3.382], [0.317, 6.153, 5.315], [9.237, 8.475, 6.507], [7.785, 7.55, 1.727], [0.52, 5.912, 2.25], [6.5, 9.263, 3.586], [7.267, 0.532, 6.764], [9.342, 2.038, 8.718], [7.325, 7.842, 8.885]], "Mg": [[4.678, 9.196, 6.524], [2.488, 3.099, 4.272], [2.286, 7.651, 7.525], [2.402, 1.609, 7.272], [8.062, 3.774, 6.228]], "N": [[8.635, 1.836, 7.017], [6.413, 0.236, 9.882], [4.255, 1.816, 4.792], [7.892, 6.133, 8.511], [2.616, 9.439, 3.933], [0.127, 9.847, 5.549], [5.568, 1.032, 7.305], [5.587, 3.025, 9.286], [9.116, 1.218, 0.575], [7.498, 3.324, 2.165]], "O": [[0.981, 7.558, 2.662], [7.708, 9.391, 2.308], [3.052, 7.095, 9.269], [6.272, 6.447, 5.955], [8.732, 7.201, 5.282], [9.734, 5.127, 6.7], [7.932, 8.998, 7.521], [3.919, 7.269, 6.47], [1.379, 2.279, 5.704], [6.812, 7.435, 3.497], [8.498, 8.486, 0.24], [3.035, 4.105, 9.308], [0.258, 7.496, 7.666], [8.992, 2.647, 4.629], [5.057, 5.298, 8.052], [6.639, 9.699, 5.242], [4.982, 5.029, 1.829], [6.198, 3.294, 5.743], [5.021, 9.888, 2.854], [6.372, 7.24, 0.66], [1.44, 7.522, 5.469], [2.627, 9.578, 6.657], [3.875, 3.059, 7.105], [2.547, 9.261, 1.289], [3.533, 4.723, 3.862], [0.152, 3.387, 1.998], [8.734, 6.078, 1.839], [1.149, 1.838, 8.67], [0.633, 5.548, 9.289], [8.639, 3.486, 9.56], [3.649, 7.257, 2.536], [5.629, 7.934, 8.119], [3.018, 1.912, 2.606], [0.373, 5.128, 3.889], [3.856, 0.801, 9.355], [7.634, 4.982, 4.367], [2.192, 5.39, 1.626]], "Si": [[8.763, 2.805, 1.16], [7.908, 0.048, 0.723], [1.689, 9.165, 5.328], [4.386, 3.86, 8.493], [3.623, 5.59, 2.499], [5.207, 6.649, 7.174], [5.053, 2.257, 6.204], [7.321, 6.532, 4.758], [2.363, 8.348, 2.613], [5.427, 1.348, 9.07], [3.768, 0.782, 3.549], [9.78, 1.65, 5.69], [9.503, 6.019, 8.156]], "Y": [[2.019, 1.404, 0.682], [6.851, 4.879, 0.234], [5.72, 3.625, 3.494], [4.532, 8.527, 0.349]]}}, "run_times": ["a learned potential's quench at 7 K/ps in LAMMPS, 4 melts to a run, 4 runs (397 to 402 atoms): 3,281 to 5,429 s each on 4 vCPUs (AMD EPYC, Intel Xeon).", "a learned potential's quench of 6 small cells in LAMMPS (82 atoms): 214 s on 4 vCPUs (AMD EPYC).", "r²SCAN relaxation, 6 runs (79 to 82 atoms): 26 to 56 s each on 16 vCPUs (AMD EPYC, Intel Xeon).", "r²SCAN single point, 6 runs (79 to 82 atoms): 7 to 9 s each on 16 vCPUs (Intel Xeon).", "HSE06 single point, 6 runs (79 to 82 atoms): 19 to 29 s each on 16 vCPUs (Intel Xeon)."]}